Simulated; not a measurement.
{"material": "Pm-3m PrMg(100) on I4mm BaSrTi₂O₆(110) [perovskite (100)]", "family": "metals on semiconductors and insulators", "design": {"substrate": "BaSrTi2O6", "film": "PrMg", "fit": 1}, "method": "One abrupt interface between two stoichiometric slabs in vacuum, at 0 K, with the film strained to the substrate. Indices are on the axes of each space group's standard setting. Each crystal was relaxed beforehand in r²SCAN+rVV10 in VASP. The learned potential PET-MAD ranked its faces and endings, and with D3 chose the arrangement, and but for magnetic metals and some other magnets set the film's thinning and inner displacements and each slab's far face, which DFT holds as they are. r²SCAN+rVV10 in our DFT code (PAW, 480 eV, dipole correction) relaxed up to 6 Å on each side of the interface, and the same atoms of each slab alone, for up to three pairs of endings. The values are those of the pair with the highest work of separation less the cost of its two cuts, which is the potential's less what the bare slabs gain in DFT. Band edges are those of the unstrained bulk crystals in HSE06, plus any spin–orbit shift from r²SCAN in VASP, lined up by the atoms' potentials in each slab's middle, and followed to the interface along any field there.", "check_against_measurements": {"summary": "The barriers were compared with published measurements on 249 pairs, whatever face was measured and with a pair's two barriers related by its measured gap, and were 0.45 eV off for electrons and 0.53 for holes (root mean square), with the largest misses on wide gaps. Their differences between two substrates under one metal beat predicting none, though for electrons only narrowly without the gaps of over 5 eV, but those between two metals on one substrate didn't: they were 0.44 eV off against 0.38, though 70% of those measured at 0.2 eV or more had the right sign. The works were compared with those of 62 pairs, mostly from liquid drops on ceramics or glass and then raised by 28% (the median by which the solid metals' calculated surface energies exceed their liquids' measured surface tensions), and were 0.76 J/m² too high on average, most of all on nitrides, SiC and diamond, and their differences were worse than predicting none (1.04 against 0.54 J/m²). The dipole is unchecked. Where two metals' barriers were calculated to differ by 0.65 eV or more, the measured difference was typically a third of that, so a ranking of metals is the calculation's, and may not hold in real contacts. The 25 electron barriers that were calculated at 0.6 eV or less, with 1.5 eV or more for holes, were 0.5 eV too low on average. About a fifth of the library was added after this comparison: most of its magnets, ordered alloys and semimetals, every crystal of over 24 atoms, and those with Pr, Nd or a noble gas. Eleven electron barriers with those metals, seven of them Cr's, were then 0.77 eV off, or 0.43 without Cr on BN, which was 2.2 eV too low. Three more were stopped unfinished.", "properties": {"electron barrier": {"bar": "missed, with an error in a change of substrate of 0.63 eV, against a bar of 0.40 and 1.31 for predicting no change", "least_change_taken_as_resolved": "0.65 eV"}, "hole barrier": {"bar": "missed, with an error in a change of substrate of 0.80 eV, against a bar of 0.40 and 1.71 for predicting no change", "least_change_taken_as_resolved": "0.8 eV"}}, "failed": {"a barrier's change between two metals on one substrate": "an error of 0.44 eV, against a bar of 0.40 and 0.38 for predicting no change", "work of separation": "an error in a change of 1.04 J/m², against a bar of 0.45 and 0.54 for predicting no change"}}, "known_limit": "Against measurements of liquid metals on crystals with a gap, this method's works of separation did worse than predicting no change. They are those of ideal, clean faces, and can be many times the measured ones, above all on diamond, SiC and nitrides. Our DFT code often warns that a k-mesh, which is shifted off Γ, lacks the crystal's symmetry. For 107 bulk crystals with that warning, the HSE06 gaps were within 0.1 eV of VASP's. Its effect on the slabs is untested.", "warnings": ["The 4f electrons of Pr are held in the core, as for a trivalent atom, by pslibrary's PAW files with an added f projector that was set by agreement with VASP.", "BaSrTi₂O₆ is a small ordered cell, which stands for a crystal whose mixed atoms are usually disordered. Its gap and band edges may differ from a random one's by a few tenths of an eV.", "Nothing tests how far the two crystals would react in time, or whether this interface could be grown. Other faces, endings or oxygen contents can give very different values."], "caution": "Some of these results are doubtful; see the notes after them.", "substrate": {"formula": "BaSrTi2O6", "space_group": "I4mm", "lattice_lengths_A": [5.577, 5.577, 7.928], "face": "(110)", "cells_in_the_ending": 1, "outer_planes_before_relaxing": "Ti₂O₄, BaSrO₂ at 2.0 Å", "on_the_relaxed_bare_face": "each element's outermost atom lies at a depth of 0.0 Å for O, 0.1 Å for Ti, 1.8 Å for Sr and 1.9 Å for Ba", "hse06_gap_eV": 3.31, "r2scan_rvv10_gap_without_spin_orbit_coupling_eV": 2.23, "spin_orbit_coupling_included": true, "bare_ionisation_energy_eV": 7.32, "bare_electron_affinity_eV": 4.01}, "film": {"formula": "PrMg", "space_group": "Pm-3m", "lattice_lengths_A": [3.909, 3.909, 3.909], "face": "(100)", "cells_in_the_ending": 1, "outer_planes_before_relaxing": "Pr, Mg at 2.0 Å", "on_the_relaxed_bare_face": "each element's outermost atom lies at a depth of 0.0 Å for Pr and 1.8 Å for Mg", "note": "The lattice lengths are the unstrained crystal's, and the bare levels the strained film's.", "bare_work_function_eV": 2.58}, "fit": "2 cells of PrMg(100) on 1 of BaSrTi₂O₆(110), with [01-1] along [1-11], in 31.3 Å² and 62 atoms; the film is strained by +1.4% and +0.9% in the plane and −2.0% along its normal", "values": {"electron_barrier_eV": 0.06, "hole_barrier_eV": 3.24, "work_of_separation_J_per_m2": 3.42, "shortest_distance_across_A": 2.53, "interface_dipole_eV": -1.49}, "standard_errors": {"electron_barrier_eV": 0.2, "hole_barrier_eV": 0.2, "interface_dipole_eV": 0.2}, "definitions": {"electron_barrier_eV": "The substrate's conduction edge less the Fermi level.", "hole_barrier_eV": "The Fermi level less the substrate's valence edge.", "work_of_separation_J_per_m2": "The energy to part the interface into two relaxed slabs, with the film still strained.", "shortest_distance_across_A": "The shortest distance between an atom of the substrate and one of the film.", "interface_dipole_eV": "How far joining raises the film's levels against the substrate's, from where a common vacuum level puts them.", "standard_errors": "Rough allowances for tied endings, a field in a slab, charge in r²SCAN's bands or a semimetal's gap on the k-mesh. They aren't statistical, and leave out the method's own error."}, "search": ["the learned potential PET-MAD, with D3's dispersion, relaxed 32 placings of 4 pairs of endings, and has a work of separation of 3.60 J/m² for this one", "BaSrTi₂O₆ ends, before relaxing and in one cell of its face, in Ti₂O₄, BaSrO₂ at 2.0 Å", "PrMg ends, before relaxing and in one cell of its face, in Pr, Mg at 2.0 Å", "BaSrTi₂O₆'s indices are on its ordered cell's axes, and its (110) is the (100) face of its parent perovskite", "the potential has no spin, and was given La in place of Pr"], "other_endings": [], "bonding": "shortest distance across 2.53 Å (Pr–O, the film's atom first); contacts within 1.17 times their covalent radii and 0.7 Å of both atoms' shortest: Pr–O 25.6 per nm² at 2.53–2.55 Å", "structure": {"cell_A": [[5.592, 0.0, 0.0], [-0.029, 5.591, 0.0], [0.0, 0.0, 43.2]], "symbols": "Ba Sr O O O Ti Ti O O O Ba Sr O O O Ti Ti O O O Ba Sr O O O Ti Ti O O O Ba Sr O O O Ti Ti O O O Ba Sr O O O Ti Ti O O O Mg Pr Mg Pr Mg Pr Mg Pr Mg Pr Mg Pr", "substrate_atoms": 50, "positions_from_the_learned_potential_A": [[2.77, 2.82, 6.79], [0.0, 0.01, 7.08], [2.72, 0.03, 6.8], [5.54, 2.87, 6.8], [1.34, 4.23, 8.74], [2.79, 0.01, 8.7], [-0.01, 2.8, 8.7], [4.12, 4.24, 8.73], [1.35, 1.45, 8.73], [4.15, 1.43, 8.71], [5.57, 0.02, 10.76], [2.78, 2.81, 10.75], [5.51, 2.84, 10.73], [2.75, 0.06, 10.73], [4.13, 1.45, 12.68], [-0.01, 2.79, 12.69], [2.77, 5.59, 12.69], [1.33, 1.46, 12.69], [4.11, 4.25, 12.69], [1.32, 4.25, 12.69], [2.76, 2.82, 14.66], [5.58, 0.01, 14.66], [2.74, 0.05, 14.66], [5.53, 2.85, 14.66], [1.32, 4.25, 16.63], [2.77, 5.59, 16.63], [-0.01, 2.79, 16.63], [4.11, 4.25, 16.63], [1.33, 1.46, 16.63], [4.13, 1.45, 16.64], [5.57, 0.02, 18.6], [2.77, 2.8, 18.6], [5.52, 2.84, 18.6], [2.75, 0.06, 18.6], [4.15, 1.43, 20.62], [5.54, 2.83, 20.52], [2.76, 0.03, 20.52], [1.35, 1.44, 20.61], [4.13, 4.23, 20.61], [1.33, 4.24, 20.62], [2.74, 2.83, 22.5], [5.55, 0.04, 22.39], [2.76, 0.04, 22.62], [5.54, 2.83, 22.62], [1.34, 4.23, 24.72], [2.76, 0.04, 24.49], [5.54, 2.83, 24.49], [4.14, 4.23, 24.71], [1.35, 1.43, 24.7], [4.15, 1.43, 24.72], [5.54, 2.83, 36.41], [5.55, 0.04, 34.41], [5.54, 2.83, 32.43], [5.55, 0.03, 30.47], [5.54, 2.83, 28.44], [5.55, 0.03, 26.3], [2.76, 0.03, 36.41], [2.74, 2.83, 34.41], [2.76, 0.04, 32.43], [2.74, 2.83, 30.47], [2.76, 0.03, 28.44], [2.74, 2.83, 26.31]], "relaxed_positions_A": [[2.77, 2.82, 6.79], [0.0, 0.01, 7.08], [2.72, 0.03, 6.8], [5.54, 2.87, 6.8], [1.34, 4.23, 8.74], [2.79, 0.01, 8.7], [-0.01, 2.8, 8.7], [4.12, 4.24, 8.73], [1.35, 1.45, 8.73], [4.15, 1.43, 8.71], [5.57, 0.02, 10.76], [2.78, 2.81, 10.75], [5.51, 2.84, 10.73], [2.75, 0.06, 10.73], [4.13, 1.45, 12.68], [-0.01, 2.79, 12.69], [2.77, 5.59, 12.69], [1.33, 1.46, 12.69], [4.11, 4.25, 12.69], [1.32, 4.25, 12.69], [2.76, 2.82, 14.66], [5.58, 0.01, 14.66], [2.74, 0.05, 14.66], [5.53, 2.85, 14.66], [1.32, 4.25, 16.63], [2.77, 5.59, 16.63], [-0.01, 2.79, 16.63], [4.11, 4.25, 16.63], [1.33, 1.46, 16.63], [4.13, 1.45, 16.64], [5.57, 0.02, 18.6], [2.77, 2.8, 18.6], [5.52, 2.84, 18.6], [2.75, 0.06, 18.6], [4.15, 1.43, 20.62], [5.54, 2.83, 20.53], [2.76, 0.03, 20.53], [1.35, 1.44, 20.61], [4.13, 4.24, 20.61], [1.33, 4.24, 20.62], [2.74, 2.83, 22.5], [5.55, 0.04, 22.38], [2.76, 0.04, 22.63], [5.54, 2.83, 22.63], [1.34, 4.23, 24.73], [2.76, 0.04, 24.51], [5.54, 2.83, 24.51], [4.14, 4.24, 24.72], [1.35, 1.43, 24.72], [4.15, 1.43, 24.73], [5.54, 2.83, 36.24], [5.55, 0.04, 34.25], [5.54, 2.83, 32.26], [5.55, 0.04, 30.4], [5.54, 2.83, 28.41], [5.55, 0.04, 26.31], [2.76, 0.03, 36.24], [2.74, 2.83, 34.25], [2.76, 0.04, 32.26], [2.74, 2.83, 30.4], [2.76, 0.04, 28.41], [2.74, 2.83, 26.32]], "largest_force_eV_per_A": 0.012}, "notes_on_the_results": {"warnings": ["The Fermi level has reached r²SCAN's own conduction band, whose carriers hold it back, so the barriers are less sure. The edges are read just behind the relaxed atoms."]}, "run_times": ["structure search with the learned potential PET-MAD and D3 (62 atoms): 181 s on 16 vCPUs (AMD EPYC).", "r²SCAN+rVV10 potentials and edges of a bulk crystal in our DFT code (10 atoms): 10 s on 16 vCPUs (AMD EPYC).", "HSE06 band edges of a bulk crystal in our DFT code (10 atoms): 11 s on 16 vCPUs (AMD EPYC).", "r²SCAN+rVV10 relaxation of a slab in our DFT code, 2 runs (50 to 62 atoms): 41 to 317 s each on 16 vCPUs (AMD EPYC, Intel Xeon).", "r²SCAN+rVV10 single point of a slab in our DFT code, 2 runs (50 to 62 atoms): 47 to 72 s each on 16 vCPUs (AMD EPYC).", "r²SCAN+rVV10 relaxation of a slab in our DFT code (12 atoms): 51 s on 16 vCPUs (Intel Xeon).", "r²SCAN+rVV10 single point of a slab in our DFT code (12 atoms): 29 s on 16 vCPUs (AMD EPYC)."]}